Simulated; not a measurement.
{"series": "Ordered monolayers: R = octadecyl; bare Ti(0001); 4.49 molecules per nm²", "what_changes": "the head", "about": "These values are gathered from the members' own records, and the series may have further members that aren't given here. A pair of members is compared in the methods that have both. The methods disagree on it if two put it in opposite orders, each by more than any stated margin, and it's otherwise too close to tell if one is within that margin. Signs are counted likewise. A percentage is null where the mean size is within the margin. Agreement between methods doesn't show that they're right.", "quantities": [{"quantity": "the energy of the equation, per molecule, in eV", "methods_and_checks": ["Plane-wave PAW DFT in VASP 6.6.1, at 0 K with no vibrations. rev-vdW-DF2 relaxed the structures, and r²SCAN+rVV10, optB88-vdW and BEEF-vdW are single points on those. These calculations missed our marks against measured monolayers, as their changes of work function are off by 69 to 87%, mostly too negative, and their energies are unchecked. A second, harder search of 55 random layers found a packing over 0.1 eV lower for 3 of them, by up to 0.3 eV (16%). It moved their changes of work function, which depend strongly on the packing, by about 0.14 eV (12%) on average, and by up to 1.6 eV."], "members": [{"member": "R–COOH → RCOO* + ½ H₂", "note": "A carboxylate has bent over, and binds through its carbon too, with two single C–O bonds. Its dipole is unlike the upright form's. A run with spin in rev-vdW-DF2, on the relaxations' k-points, kept 2.1 μB a cell, which the values leave out.", "rev-vdW-DF2": -6.36, "r²SCAN+rVV10": -6.87, "optB88-vdW": -7.1, "BEEF-vdW": -5.42}, {"member": "R–NH₂ → RNH₂*", "note": "A run with spin in rev-vdW-DF2, on the relaxations' k-points, kept 2.3 μB a cell, which the values leave out.", "rev-vdW-DF2": -2.54, "r²SCAN+rVV10": -2.71, "optB88-vdW": -3.19, "BEEF-vdW": -1.94}, {"member": "R–PO(OH)₂ → RPO₃H* + ½ H₂", "note": "A run with spin in rev-vdW-DF2, on the relaxations' k-points, kept 1.8 μB a cell, which the values leave out.", "rev-vdW-DF2": -5.27, "r²SCAN+rVV10": -5.65, "optB88-vdW": -6.05, "BEEF-vdW": -4.39}, {"member": "R–SH → RS* + ½ H₂", "note": "A run with spin in rev-vdW-DF2, on the relaxations' k-points, kept 1.8 μB a cell, which the values leave out.", "rev-vdW-DF2": -4.19, "r²SCAN+rVV10": -4.47, "optB88-vdW": -4.82, "BEEF-vdW": -3.55}], "agreement": {"margin": 0.1, "all methods": {"on_each_member's_sign": {"agree": 4, "disagree": 0}, "on_each_pair's_order": {"agree": 6, "disagree": 0}}, "r²SCAN+rVV10 against rev-vdW-DF2": {"on_each_member's_sign": {"agree": 4, "disagree": 0}, "on_each_pair's_order": {"agree": 6, "disagree": 0}, "mean_difference": -0.335, "mean_absolute_difference_as_percent_of_the_mean_size": 7.3, "mean_absolute_difference_in_changes_between_members_as_percent_of_their_mean_size": 8.9}, "optB88-vdW against rev-vdW-DF2": {"on_each_member's_sign": {"agree": 4, "disagree": 0}, "on_each_pair's_order": {"agree": 6, "disagree": 0}, "mean_difference": -0.7, "mean_absolute_difference_as_percent_of_the_mean_size": 15.3, "mean_absolute_difference_in_changes_between_members_as_percent_of_their_mean_size": 4.3}, "BEEF-vdW against rev-vdW-DF2": {"on_each_member's_sign": {"agree": 4, "disagree": 0}, "on_each_pair's_order": {"agree": 6, "disagree": 0}, "mean_difference": 0.765, "mean_absolute_difference_as_percent_of_the_mean_size": 16.7, "mean_absolute_difference_in_changes_between_members_as_percent_of_their_mean_size": 10.0}}}, {"quantity": "the change of work function, in eV", "methods_and_checks": ["Plane-wave PAW DFT in VASP 6.6.1, at 0 K with no vibrations. rev-vdW-DF2 relaxed the structures, and r²SCAN+rVV10, optB88-vdW and BEEF-vdW are single points on those. These calculations missed our marks against measured monolayers, as their changes of work function are off by 69 to 87%, mostly too negative, and their energies are unchecked. A second, harder search of 55 random layers found a packing over 0.1 eV lower for 3 of them, by up to 0.3 eV (16%). It moved their changes of work function, which depend strongly on the packing, by about 0.14 eV (12%) on average, and by up to 1.6 eV."], "members": [{"member": "R–COOH → RCOO* + ½ H₂", "note": "A carboxylate has bent over, and binds through its carbon too, with two single C–O bonds. Its dipole is unlike the upright form's. A run with spin in rev-vdW-DF2, on the relaxations' k-points, kept 2.1 μB a cell, which the values leave out.", "rev-vdW-DF2": -1.46, "r²SCAN+rVV10": -1.72, "optB88-vdW": -1.39, "BEEF-vdW": -1.31}, {"member": "R–NH₂ → RNH₂*", "note": "A run with spin in rev-vdW-DF2, on the relaxations' k-points, kept 2.3 μB a cell, which the values leave out.", "rev-vdW-DF2": -2.7, "r²SCAN+rVV10": -2.95, "optB88-vdW": -2.72, "BEEF-vdW": -2.64}, {"member": "R–PO(OH)₂ → RPO₃H* + ½ H₂", "note": "A run with spin in rev-vdW-DF2, on the relaxations' k-points, kept 1.8 μB a cell, which the values leave out.", "rev-vdW-DF2": -2.1, "r²SCAN+rVV10": -2.36, "optB88-vdW": -2.09, "BEEF-vdW": -1.99}, {"member": "R–SH → RS* + ½ H₂", "note": "A run with spin in rev-vdW-DF2, on the relaxations' k-points, kept 1.8 μB a cell, which the values leave out.", "rev-vdW-DF2": -1.93, "r²SCAN+rVV10": -2.18, "optB88-vdW": -1.91, "BEEF-vdW": -1.81}], "agreement": {"margin": 0.3, "all methods": {"on_each_member's_sign": {"agree": 4, "disagree": 0}, "on_each_pair's_order": {"agree": 5, "disagree": 0, "too_close_to_tell": 1}}, "r²SCAN+rVV10 against rev-vdW-DF2": {"on_each_member's_sign": {"agree": 4, "disagree": 0}, "on_each_pair's_order": {"agree": 5, "disagree": 0, "too_close_to_tell": 1}, "mean_difference": -0.255, "mean_absolute_difference_as_percent_of_the_mean_size": 12.5, "mean_absolute_difference_in_changes_between_members_as_percent_of_their_mean_size": 1.0}, "optB88-vdW against rev-vdW-DF2": {"on_each_member's_sign": {"agree": 4, "disagree": 0}, "on_each_pair's_order": {"agree": 5, "disagree": 0, "too_close_to_tell": 1}, "mean_difference": 0.02, "mean_absolute_difference_as_percent_of_the_mean_size": 1.5, "mean_absolute_difference_in_changes_between_members_as_percent_of_their_mean_size": 7.2}, "BEEF-vdW against rev-vdW-DF2": {"on_each_member's_sign": {"agree": 4, "disagree": 0}, "on_each_pair's_order": {"agree": 5, "disagree": 0, "too_close_to_tell": 1}, "mean_difference": 0.11, "mean_absolute_difference_as_percent_of_the_mean_size": 5.4, "mean_absolute_difference_in_changes_between_members_as_percent_of_their_mean_size": 7.2}}}]}